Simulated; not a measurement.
{"title": "Diffusion of Li through Ni₃Si, as an interstitial", "series": ["Guests in Ni₃Si, between the sites", "Li in silicides, between the sites"], "method": "Plane-wave PAW DFT in our DFT code, in a neutral periodic cell of the ideal crystal, of fixed size, at 0 K, with no zero-point energy or spin–orbit coupling. The learned potential PET-MAD-S 1.6 proposed starting structures, and gives none of the values. r²SCAN relaxed them with quicker settings: a 2×2×2 k-mesh, a smearing of 0.2 eV, coarser grids, larger cores for a host's late metals, and plane waves that fade out around 390 eV. r²SCAN's energies are single points at those structures, on a 7×7×7 mesh (interpolated from a coarser one) with that cutoff at 510 eV and a search for lower electronic and magnetic states, and are extrapolated from a smearing of 0.1 eV to none. PBEsol, RPBE and optB86b-vdW gave single points on the coarse mesh, with spin only where r²SCAN has moments and with those structures stretched to each one's own lattice, and take r²SCAN's correction for the mesh.", "search": "The potential found 11 forms and tried 85 paths between them. r²SCAN then made 24 relaxations, screened the saddles that could matter by single points, and made 12 climbing-image elastic bands, from bent starts. No saddle's vibrations were calculated. The search lets the guest push out a host atom that stays near, but adds no other defect to the ideal crystal. This is diffusion through the perfect lattice, while in a real film grain boundaries are often much faster.", "definitions": "The migration barrier is the highest saddle of the lowest path found on which the guest can travel without end, over the defect's lowest form. The highest saddle over the guest's own element is the solution energy plus the barrier. The guest comes from body-centred cubic Li. A relaxation volume is by how much the defect would swell a free crystal, and directions are on the conventional cell's three axes.", "known_errors": "Interstitials' barriers in compounds haven't been checked against measurements. In tests, a final mesh 1.6 times as dense moved 9 barriers by 0.01 eV on average (0.4% of their size, and 0.03 eV at most), and 21 vacancies' formation energies by 0.03 eV on average (1.4% of their size, and 0.13 eV at most). Cells of twice the size moved 14 barriers by 0.09 eV on average (3.0% of their size, and 0.39 eV at most), and 12 vacancies' formation energies by 0.07 eV on average (2.3% of their size, and 0.29 eV at most). VASP in our DFT code's place moved 7 barriers by 0.01 eV on average (0.3% of their size, and 0.02 eV at most), and 4 vacancies' formation energies by 0.01 eV on average (0.3% of their size, and 0.02 eV at most). The search can miss a lower path or form. Of 53 routes that a test searched again, twice as hard and with other potentials, 4 ended with a saddle or a resting form over 0.1 eV lower, and 2 with one that much higher, by up to 23% of the barrier. ", "host": {"name": "Ni₃Si", "structure": "Cu₃Au type", "space_group": "Pm-3m (221)", "r²SCAN lattice constants, Å": [3.464, 3.464, 3.464], "r²SCAN bulk modulus, GPa": 240, "supercell": "108 sites, at least 10.39 Å from their images", "formation energy, eV per atom": {"r²SCAN": -0.43, "PBEsol": -0.53, "RPBE": -0.43, "optB86b-vdW": -0.45}, "r²SCAN mean Bader charges, e": {"Ni": -0.16, "Si": 0.47}, "r²SCAN chemical potentials, in eV from the pure elements'": {"Ni-rich": {"Ni": 0.0, "Si": -1.74}, "Si-rich": {"Ni": -0.58, "Si": 0.0}}}, "values": {"migration barrier, eV": {"r²SCAN": 0.31, "PBEsol": 0.34, "RPBE": 0.22, "optB86b-vdW": 0.26}, "solution energy, eV": {"r²SCAN": 3.71, "PBEsol": 3.62, "RPBE": 3.21, "optB86b-vdW": 3.31}, "highest saddle over the guest's own element, eV": {"r²SCAN": 4.02, "PBEsol": 3.96, "RPBE": 3.44, "optB86b-vdW": 3.57}, "directions": "That barrier is for travel within the (0 0 1) plane or any equivalent.", "migration barrier in all three dimensions, eV": {"r²SCAN": 0.59, "PBEsol": 0.62, "RPBE": 0.56, "optB86b-vdW": 0.58}, "agreement": "r²SCAN, PBEsol, RPBE and optB86b-vdW put the migration barrier from 0.22 to 0.34 eV, a spread of 39% of r²SCAN's value."}, "rates": {"about": "Each is log₁₀ of a rate in s⁻¹, as ν exp(−E/kT) with that functional's energy. ν is 3.1 THz, the frequency in a sine-shaped well of the limiting hop's r²SCAN height, length and mass. That leaves out the entropy and the number of equivalent hops, which can add two or more decades, and an error of 0.1 eV is 0.75 decades at 400 °C. Where the barrier is under a few kT, this law doesn't hold.", "one interstitial's passages over the highest saddle": {"100 °C": {"r²SCAN": 8.3, "PBEsol": 7.9, "RPBE": 9.5, "optB86b-vdW": 9.0}, "400 °C": {"r²SCAN": 10.2, "PBEsol": 10.0, "RPBE": 10.8, "optB86b-vdW": 10.6}, "800 °C": {"r²SCAN": 11.0, "PBEsol": 10.9, "RPBE": 11.5, "optB86b-vdW": 11.3}}}, "the lowest form, in r²SCAN": {"form": "The guest lies off the sites, 1.09 Å from the nearest. Empty or shared site: Ni (1.1 Å from the guest). An atom of Ni lies off the sites, 1.88 Å from the guest.", "guest's nearest atoms' distances, Å": {"Ni": [1.88, 2.07, 2.07, 2.28], "Si": [2.15, 2.15]}, "guest's Bader charge, e": 0.77, "guest's Bader volume, Å³": 2.2, "guest's moment, μB": 0.0, "relaxation volume, Å³": 13.8, "atoms around the guest (x y z from it, Å)": "Ni 0.00 1.88 0.00; Ni -1.94 -0.70 0.00; Ni 1.94 -0.70 0.00; Si 0.00 -0.76 2.02; Si 0.00 -0.76 -2.02; Ni 0.00 -2.28 0.00; Ni -1.65 1.07 1.69; Ni -1.65 1.07 -1.69; Ni 1.66 1.07 1.69; Ni 1.66 1.07 -1.69; Ni -1.73 -2.39 1.75; Ni 1.73 -2.39 1.75; Ni -1.73 -2.39 -1.75; Ni 1.73 -2.39 -1.75; Si 0.00 2.92 1.90; Si 0.00 2.92 -1.90"}, "the highest saddle, in r²SCAN": {"on a hop in which": "the guest moves 1.62 Å and an atom of Ni moves 1.61 Å", "guest's nearest atoms' distances, Å": {"Ni": [1.94, 2.11, 2.24, 2.36, 2.36], "Si": [2.27, 2.27]}, "guest's Bader charge, e": 0.79, "guest's Bader volume, Å³": 2.3, "guest's moment, μB": 0.0, "relaxation volume, Å³": 16.3, "atoms around the guest (x y z from it, Å)": "Ni 0.00 -0.59 1.84; Ni 0.00 1.73 -1.20; Ni 0.00 -1.91 -1.18; Si -1.89 -0.18 -1.25; Si 1.89 -0.18 -1.25; Ni -1.72 1.51 0.58; Ni 1.72 1.51 0.58; Ni -1.70 -1.86 0.59; Ni 1.71 -1.86 0.59; Ni 0.00 -0.13 -2.79; Ni 0.00 1.66 2.36; Si -2.00 -0.09 2.39; Si 2.00 -0.09 2.39; Ni 0.00 3.31 0.63"}, "path": {"about": "Energies here are r²SCAN's with the quicker settings, over form A, which is the lowest with the final ones. These hops can be repeated without end, and each round advances the guest by 3.46 Å along [1 0 0] on average.", "forms": {"A": {"energy, eV": 0.0, "form": "The guest lies off the sites, 1.09 Å from the nearest. Empty or shared site: Ni (1.1 Å from the guest). An atom of Ni lies off the sites, 1.88 Å from the guest."}, "B": {"energy, eV": 0.16, "form": "The guest is on a site of Ni, 0.24 Å from its centre. Empty or shared site: Ni (2.7 Å from the guest). An atom of Ni (2.1 Å from the guest) lies off the sites, 2.03 Å from an atom of Ni. An atom of Ni (3.5 Å from the guest) lies off the sites, 2.03 Å from an atom of Ni."}, "C": {"energy, eV": 0.23, "form": "The guest is on a site of Ni, 0.07 Å from its centre. Empty or shared site: Ni (3.5 Å from the guest). An atom of Ni (3.6 Å from the guest) lies off the sites, 2.04 Å from an atom of Ni. An atom of Ni (3.6 Å from the guest) lies off the sites, 2.04 Å from an atom of Ni."}}, "hops": [{"from": "A", "to": "B", "in which": "the guest moves 1.62 Å and an atom of Ni moves 1.61 Å", "top, eV": 0.35}, {"from": "B", "to": "C", "in which": "an atom of Ni moves 0.93 Å", "top, eV": 0.31}, {"from": "C", "to": "B", "in which": "an atom of Ni moves 0.93 Å", "top, eV": 0.31}, {"from": "B", "to": "A", "in which": "the guest moves 1.62 Å and an atom of Ni moves 1.61 Å", "top, eV": 0.35}]}, "run_times": ["r²SCAN relaxation of the perfect supercell, in our DFT code (108 atoms): 38 s on 16 vCPUs (AMD EPYC).", "r²SCAN single points at the full cutoff, on the fine mesh with a search for lower electronic states, and on the coarse mesh, in our DFT code, 5 runs (108 to 109 atoms): 60 to 80 s each on one H100.", "single points in PBEsol, RPBE, optB86b-vdW, in our DFT code, 2 runs (108 to 109 atoms): 28 to 62 s each on one H100.", "relaxations of a reference crystal or molecule in each functional, in our DFT code, 8 runs (1 to 8 atoms): 4 to 20 s each on 8 vCPUs (AMD EPYC).", "a search for forms and paths with the learned potential PET-MAD-S 1.6, which only proposes structures (109 atoms): 1,708 s on 8 vCPUs (AMD EPYC).", "a stretch of the search for the lowest path, which is many r²SCAN relaxations and elastic bands, in our DFT code (109 atoms): 322 s on one H100."]}